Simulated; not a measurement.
{"subject": "Diffusion of O along the coincidence interface of Ru(0001) with Ti-terminated TiN(111)", "series": ["Solutes and the host's own atoms diffusing along the coincidence interface of Ru(0001) with Ti-terminated TiN(111), in which the moving element changes", "Diffusion of O along interfaces of Ru (hcp), in which the liner or cap changes"], "method": "Plane-wave PAW r²SCAN, at a cutoff of 540 eV, with no spin–orbit coupling, zero-point energy, tunnelling or entropy. The periodic cell has 187 sites and one defect, 10.8 Å from its images. Its size is fixed, as are the atoms at its second interface, 12.9 Å away through the Ru and 9.5 Å on the other side. The perfect crystal's cell has 96 sites, and meshes that are about as dense. A learned potential proposed the defect's forms and the hops between them, some of several atoms at once, from 4.5 Å into the Ru, where heights are negative, to 1.0 Å beyond the interface. The guest wasn't tried on the sites of the TiN or inside that, where it may lie lower. An optimiser of ours then relaxed on r²SCAN's forces the forms that might be lowest, and the forms and saddles of the lowest routes, aiming at 0.03 eV/Å, on 4 k-points and with a Gaussian smearing of 0.25 eV. Those runs had no spin. Hops in which atoms pass from site to site in a ring round the cell were left out. Each relaxed hop was traced from end to end, in steps that move no atom by more than about 1 Å, so a short one may have no points but its ends and its top. No frequencies were calculated. Each energy is a single point on 25 k-points, with a search for lower electronic states, extrapolated from a smearing of 0.15 eV. There the program solves a few k-points and interpolates to the rest, and the search's trials take a coarser mesh. The other methods are such single points on r²SCAN's deciding structures, on 25 k-points, scaled to their own volume of Ru: PBEsol (510 eV, lengths × 0.9954) and RPBE (510 eV, lengths × 1.0116). Lengths, charges and moments are r²SCAN's. A route is a chain of hops that carries O on without end, at least partly along the named direction, and its migration barrier is its highest point over that defect's lowest form. Each activation energy counts from the lowest state in its own cell, so where the interface binds the mover it can have a higher one than the crystal and still carry more. An activation energy adds the cost of forming that defect from the lowest state of O in the same cell, with the host's atoms taken from or given to the perfect crystal. O was made to travel only as an interstitial.", "known_errors": "In random cases without a gap, a second search, twice as hard and on another potential, changed the easiest direction's value by 0.03 eV on average (2% of the mean value), and by over 0.1 eV in 4 of 32, and the other direction's by 0.02 eV on average (1% of the mean value), and by over 0.1 eV in 3 of 32. In tests, mostly of metals' grain boundaries, a new search in a cell of about twice the area changed the easiest direction's value by 0.15 eV on average (8% of the mean value), and by over 0.1 eV in 7 of 12, and the other direction's by 0.13 eV on average (6% of the mean value), and by over 0.1 eV in 3 of 11. One ordered boundary or interface at 0 K isn't a real one, which is more disordered and has many routes.", "lab_check": "This sort missed its lab check, of activation energies along wires' interfaces. Differences between liners or caps were off by 0.39 eV, or 128% of their measured size. Real liners and caps are often amorphous, and ours are crystals.", "clean_interface": {"method": "r²SCAN", "surface_cells_of_wire_and_partner": [16, 13], "angle_between_their_shortest_lattice_vectors_deg": 13.9, "wire_strain_percent": 0, "partner_principal_strains_percent": [0.3, 0.3], "wire_thickness_A": 12.9, "partner_thickness_A": 9.5, "wire_atoms_in_a_full_layer": 16, "wire_atoms_added_at_the_interface": 0, "wires_outer_layers": [{"atoms": 16, "spacing_from_the_partners_first_layer_A": 2.24}], "pairs_across_the_interface": {"Ru-N": {"shortest_A": 3.45}, "Ru-Ti": {"shortest_A": 2.41, "within_3.67_A": {"pairs_per_nm2": 53.3, "mean_A": 2.99}}}, "work_of_separation_J_m2": 5.19, "work_of_parting_one_layer_within_the_wire_J_m2": 4.95, "found_by": "learned potentials' searches over translations and the number of the wire's atoms, with the lowest forms relaxed in r²SCAN. The orientation and termination were chosen, and the interface was kept sharp."}, "in_the_perfect_crystal": [{"defect": "O on a site", "searched": {"PET-MAD": {"starts": 5, "forms": 1}, "r²SCAN": {"forms": 1}}, "forms": [{"form": "A", "O": {"neighbours_A": {"Ru": [1.97, 1.97, 1.97]}, "next_atom_beyond_those_A": 2.92, "Voronoi_volume_A3": 13.0, "from_the_nearest_Ru_site_A": 1.0, "Bader_charge_e": -0.89}, "over_the_lowest_form_eV": {"r²SCAN": 0.0}}], "lowest_form_over_the_lowest_state_of_O_here_eV": {"r²SCAN": 0.29, "PBEsol": 0.32, "RPBE": 0.17}}, {"defect": "O as an interstitial", "searched": {"PET-MAD": {"starts": 23, "forms": 2, "paths": 17}, "r²SCAN": {"forms": 2, "paths": 1, "further_tops_looked_at": 1}}, "forms": [{"form": "A", "O": {"neighbours_A": {"Ru": [1.87, 1.9, 1.91, 1.91]}, "next_atom_beyond_those_A": 2.8, "Voronoi_volume_A3": 9.8, "Bader_charge_e": -0.98}, "over_the_lowest_form_eV": {"r²SCAN": 0.0}}, {"form": "B", "O": {"neighbours_A": {"Ru": [1.97, 1.97, 1.97, 2.15, 2.15, 2.15]}, "next_atom_beyond_those_A": 3.27, "Voronoi_volume_A3": 8.8, "Bader_charge_e": -1.05}, "over_the_lowest_form_eV": {"r²SCAN": 0.46}}], "lowest_form_over_the_lowest_state_of_O_here_eV": {"r²SCAN": 0.0, "PBEsol": 0.0, "RPBE": 0.0}, "main_hops": [{"hop": 1, "between_forms": ["B", "B"], "atoms_that_move_A": [["O", 2.13]], "O_at_the_top": {"neighbours_A": {"Ru": [1.84, 1.84, 1.84]}, "next_atom_beyond_those_A": 2.68, "Voronoi_volume_A3": 9.6, "Bader_charge_e": -0.95}, "top_over_its_two_ends_eV": {"r²SCAN": [0.67, 0.67]}, "top_over_the_lowest_form_eV": {"r²SCAN": 1.13}}], "lowest_route_in_any_direction": {"hops_in_a_repeat": 2, "repeat_A": 4.26, "highest_hop": 1, "migration_barrier_eV": {"r²SCAN": 1.13, "PBEsol": 1.04, "RPBE": 0.99}}}], "at_the_interface": [{"defect": "O on a site", "searched": {"PET-MAD": {"starts": 28, "forms": 14}, "r²SCAN": {"forms": 3}}, "forms": [{"form": "A", "O": {"height_A": 0.09, "neighbours_A": {"Ti": [1.94, 2.06, 2.07], "Ru": [2.13, 2.15]}, "next_atom_beyond_those_A": 2.74, "Voronoi_volume_A3": 11.7, "from_the_nearest_Ru_site_A": 1.99, "Bader_charge_e": -1.25}, "over_the_lowest_form_eV": {"r²SCAN": 0.0}}], "lowest_form_over_the_lowest_state_of_O_here_eV": {"r²SCAN": 0.8, "PBEsol": 0.99, "RPBE": 0.72}}, {"defect": "O as an interstitial", "searched": {"PET-MAD": {"starts": 144, "forms": 45, "paths": 87}, "r²SCAN": {"forms": 8, "paths": 8, "further_tops_looked_at": 3}}, "forms": [{"form": "A", "O": {"height_A": 0.22, "neighbours_A": {"Ti": [2.02, 2.02, 2.02], "Ru": [2.21, 2.22, 2.22]}, "next_atom_beyond_those_A": 2.7, "Voronoi_volume_A3": 9.8, "Bader_charge_e": -1.24}, "over_the_lowest_form_eV": {"r²SCAN": 0.0}}, {"form": "B", "O": {"height_A": 0.32, "neighbours_A": {"Ti": [1.95, 1.97, 2.0], "Ru": [2.05, 2.13]}, "next_atom_beyond_those_A": 2.57, "Voronoi_volume_A3": 9.3, "Bader_charge_e": -1.23}, "over_the_lowest_form_eV": {"r²SCAN": 0.41}}, {"form": "C", "O": {"height_A": 0.13, "neighbours_A": {"Ti": [1.99, 2.06, 2.11], "Ru": [2.01, 2.1, 2.21]}, "next_atom_beyond_those_A": 2.74, "Voronoi_volume_A3": 9.0, "Bader_charge_e": -1.24}, "over_the_lowest_form_eV": {"r²SCAN": 0.49}}, {"form": "D", "O": {"height_A": 0.52, "neighbours_A": {"Ti": [1.87, 1.89, 1.92], "Ru": [1.92]}, "next_atom_beyond_those_A": 2.51, "Voronoi_volume_A3": 9.5, "Bader_charge_e": -1.21}, "over_the_lowest_form_eV": {"r²SCAN": 0.56}}, {"form": "E", "O": {"height_A": 0.45, "neighbours_A": {"Ti": [1.89, 1.91, 1.94], "Ru": [1.97]}, "next_atom_beyond_those_A": 2.53, "Voronoi_volume_A3": 9.6, "Bader_charge_e": -1.22}, "over_the_lowest_form_eV": {"r²SCAN": 0.63}}, {"form": "F", "O": {"height_A": 0.07, "neighbours_A": {"Ti": [1.98, 1.98, 2.1], "Ru": [2.05, 2.09, 2.23], "N": [2.38]}, "next_atom_beyond_those_A": 3.22, "Voronoi_volume_A3": 8.7, "Bader_charge_e": -1.24}, "over_the_lowest_form_eV": {"r²SCAN": 1.03}}], "lowest_form_over_the_lowest_state_of_O_here_eV": {"r²SCAN": 0.0, "PBEsol": 0.0, "RPBE": 0.0}, "main_hops": [{"hop": 1, "between_forms": ["D", "F"], "atoms_that_move_A": [["O", 1.63]], "O_at_the_top": {"height_A": 0.17, "neighbours_A": {"Ti": [1.91, 1.91], "Ru": [1.97]}, "next_atom_beyond_those_A": 2.2, "Voronoi_volume_A3": 9.5, "Bader_charge_e": -1.21}, "top_over_its_two_ends_eV": {"r²SCAN": [1.11, 0.64]}, "top_over_the_lowest_form_eV": {"r²SCAN": 1.67}}, {"hop": 2, "between_forms": ["F", "E"], "atoms_that_move_A": [["O", 1.79]], "O_at_the_top": {"height_A": 0.08, "neighbours_A": {"Ti": [1.9, 1.99], "Ru": [1.95, 2.05]}, "next_atom_beyond_those_A": 2.43, "Voronoi_volume_A3": 9.4, "Bader_charge_e": -1.19}, "top_over_its_two_ends_eV": {"r²SCAN": [0.65, 1.05]}, "top_over_the_lowest_form_eV": {"r²SCAN": 1.68}}, {"hop": 3, "between_forms": ["B", "E"], "atoms_that_move_A": [["O", 3.04]], "O_at_the_top": {"height_A": 0.11, "neighbours_A": {"Ti": [1.87, 1.99, 2.35], "Ru": [1.97, 2.18, 2.39], "N": [2.39]}, "next_atom_beyond_those_A": 3.04, "Voronoi_volume_A3": 9.3, "Bader_charge_e": -1.23}, "top_over_its_two_ends_eV": {"r²SCAN": [1.3, 1.08]}, "top_over_the_lowest_form_eV": {"r²SCAN": 1.71}}, {"hop": 4, "between_forms": ["B", "C"], "atoms_that_move_A": [["O", 3.21]], "O_at_the_top": {"height_A": 0.43, "neighbours_A": {"Ti": [1.83, 1.85], "Ru": [1.9]}, "next_atom_beyond_those_A": 2.26, "Voronoi_volume_A3": 9.9, "Bader_charge_e": -1.19}, "top_over_its_two_ends_eV": {"r²SCAN": [1.34, 1.26]}, "top_over_the_lowest_form_eV": {"r²SCAN": 1.75}}], "lowest_route_along_[2-1-10]": {"hops_in_a_repeat": 10, "repeat_A": {"[2-1-10]": 10.82, "[01-10]": 0.0}, "highest_hop": 4, "migration_barrier_eV": {"r²SCAN": 1.75, "PBEsol": 1.78, "RPBE": 1.5}}, "lowest_route_along_[01-10]": {"hops_in_a_repeat": 10, "repeat_A": {"[2-1-10]": 5.41, "[01-10]": 9.37}, "highest_hop": 4, "migration_barrier_eV": {"r²SCAN": 1.75, "PBEsol": 1.78, "RPBE": 1.5}}}], "result": {"in the perfect crystal": {"carried_in_r²SCAN_by": "O as an interstitial", "activation_energy_eV": {"r²SCAN": 1.13, "PBEsol": 1.04, "RPBE": 0.99}}, "along [2-1-10]": {"carried_in_r²SCAN_by": "O as an interstitial", "activation_energy_eV": {"r²SCAN": 1.75, "PBEsol": 1.78, "RPBE": 1.5}}, "along [01-10]": {"carried_in_r²SCAN_by": "O as an interstitial", "activation_energy_eV": {"r²SCAN": 1.75, "PBEsol": 1.78, "RPBE": 1.5}}, "segregation_energy_eV_negative_if_bound": {"r²SCAN": -3.74, "PBEsol": -3.73, "RPBE": -3.43}, "easiest_top_over_the_lowest_state_in_the_perfect_crystal_eV": {"r²SCAN": -2.0, "PBEsol": -1.95, "RPBE": -1.92}, "easiest_direction_less_the_perfect_crystal_eV": {"r²SCAN": 0.61, "PBEsol": 0.74, "RPBE": 0.52}, "agreement": "The methods agree on the sign. In r²SCAN, PBEsol and RPBE the activation energy is higher along the interface. They span 0.22 eV, or 30% of the largest.", "with_the_segregation_energy_counted": {"about": "That difference plus the segregation energy is the change in the activation energy of the flux of O, while it's dilute and in equilibrium with the perfect crystal. A strongly bound one soon fills its sites, and then gains less.", "easiest_direction_less_the_perfect_crystal_eV": {"r²SCAN": -3.13, "PBEsol": -2.99, "RPBE": -2.91}, "agreement": "The methods agree on the sign. In r²SCAN, PBEsol and RPBE that flux has a lower activation energy along the interface. They span 0.22 eV, or 7% of the largest."}, "log10_rates": {"about": "The common logarithm of (kT/h) exp(−E/kT), per second, with that activation energy as E. The prefactor is assumed, and entropies and correlation are left out, so it may be off by a few powers of ten.", "at_100_C": {"easiest direction": {"r²SCAN": -10.7, "PBEsol": -11.2, "RPBE": -7.4, "spread": 3.8}, "perfect crystal": {"r²SCAN": -2.4, "PBEsol": -1.2, "RPBE": -0.5, "spread": 1.9}}, "at_400_C": {"easiest direction": {"r²SCAN": 0.0, "PBEsol": -0.2, "RPBE": 1.9, "spread": 2.1}, "perfect crystal": {"r²SCAN": 4.7, "PBEsol": 5.4, "RPBE": 5.7, "spread": 1.0}}}}, "structures": {"of": "O as an interstitial, at the interface, relaxed in r²SCAN", "cell_A": [[10.8172, 0.0, 0.0], [-5.4086, 9.368, 0.0], [5.4086, -3.1227, 22.3658]], "interface_at_z_A": 11.18, "symbols": "Ru Ru Ru Ru Ru Ru Ru Ru Ru Ru Ru Ru Ru Ru Ru Ru N N N N N N N N N N N N N Ti Ti Ti Ti Ti Ti Ti Ti Ti Ti Ti Ti Ti Ru Ru Ru Ru Ru Ru Ru Ru Ru Ru Ru Ru Ru Ru Ru Ru Ru Ru Ru Ru Ru Ru Ru Ru Ru Ru Ru Ru Ru Ru Ru Ru Ru Ru Ru Ru Ru Ru Ru Ru Ru Ru Ru Ru Ru Ru Ru Ru Ru Ru Ru Ru Ru Ru Ru Ru Ru Ru Ru Ru Ru Ru Ru Ru Ru Ru Ru Ru Ru Ru Ru Ru Ru Ru Ru Ru Ru Ru Ru Ru Ti Ti Ti Ti Ti Ti Ti Ti Ti Ti Ti Ti Ti N N N N N N N N N N N N N Ti Ti Ti Ti Ti Ti Ti Ti Ti Ti Ti Ti Ti N N N N N N N N N N N N N Ti Ti Ti Ti Ti Ti Ti Ti Ti Ti Ti Ti Ti O", "lowest_form_A": [[1.18, 5.91, 21.86], [5.34, -1.08, 21.86], [3.97, 1.2, 21.75], [2.53, 3.52, 21.76], [3.86, 5.81, 21.76], [8.02, -1.2, 21.86], [6.76, 1.18, 21.76], [5.32, 3.51, 21.74], [6.6, 5.89, 21.74], [10.68, -1.15, 21.75], [9.41, 1.17, 21.76], [8.02, 3.59, 21.74], [9.32, 6.0, 21.76], [13.42, -1.06, 21.76], [12.06, 1.21, 21.77], [10.7, 3.58, 21.75], [9.99, 3.34, 18.35], [12.06, 1.21, 18.32], [2.09, 4.08, 18.36], [14.12, -0.96, 18.36], [4.12, 1.94, 18.35], [5.0, 4.84, 18.37], [0.02, 6.22, 18.4], [6.19, -0.24, 18.4], [7.04, 2.65, 18.37], [7.91, 5.51, 18.37], [8.33, -2.35, 18.4], [9.15, 0.51, 18.36], [11.24, -1.65, 18.35], [8.7, 2.21, 19.55], [10.82, 0.04, 19.5], [11.66, 2.86, 19.5], [12.87, -2.19, 19.55], [2.87, 0.72, 19.5], [3.78, 3.61, 19.55], [9.57, 5.0, 19.54], [4.91, -1.5, 19.53], [5.77, 1.47, 19.54], [6.65, 4.33, 19.54], [1.76, 5.74, 19.53], [7.88, -0.61, 19.53], [4.61, 6.52, 19.54], [10.68, 0.44, 1.58], [9.36, 2.78, 1.55], [8.01, 5.11, 1.52], [6.64, 7.45, 1.55], [2.59, 0.4, 1.58], [1.27, 2.78, 1.58], [-0.08, 5.11, 1.53], [-1.46, 7.43, 1.53], [5.28, 0.41, 1.53], [3.95, 2.76, 1.55], [2.61, 5.13, 1.53], [1.24, 7.46, 1.5], [7.97, 0.44, 1.53], [6.64, 2.77, 1.52], [5.3, 5.12, 1.52], [3.94, 7.48, 1.53], [9.33, -0.35, 3.65], [7.99, 1.99, 3.64], [6.65, 4.33, 3.64], [5.28, 6.67, 3.64], [1.23, -0.36, 3.66], [-0.12, 2.0, 3.66], [-1.46, 4.34, 3.64], [-2.82, 6.66, 3.64], [3.95, -0.37, 3.65], [2.6, 1.98, 3.66], [1.25, 4.35, 3.65], [-0.11, 6.67, 3.64], [6.64, -0.36, 3.64], [5.3, 1.98, 3.64], [3.95, 4.34, 3.64], [2.59, 6.68, 3.64], [7.99, 0.44, 5.81], [6.65, 2.78, 5.81], [5.3, 5.11, 5.81], [3.94, 7.45, 5.8], [10.69, 0.43, 5.77], [9.34, 2.8, 5.8], [7.99, 5.11, 5.81], [6.63, 7.43, 5.8], [2.59, 0.42, 5.78], [1.25, 2.78, 5.77], [-0.12, 5.12, 5.8], [-1.47, 7.44, 5.81], [5.3, 0.43, 5.8], [3.97, 2.77, 5.8], [2.6, 5.12, 5.81], [1.24, 7.46, 5.81], [9.33, -0.35, 7.9], [8.01, 2.01, 7.93], [6.65, 4.33, 7.96], [5.27, 6.66, 7.93], [12.03, -0.37, 7.85], [10.7, 2.02, 7.85], [9.34, 4.36, 7.93], [7.97, 6.68, 7.93], [3.95, -0.37, 7.9], [2.62, 1.98, 7.85], [1.25, 4.34, 7.9], [-0.12, 6.68, 7.93], [6.65, -0.35, 7.94], [5.32, 1.98, 7.93], [3.95, 4.31, 7.93], [2.59, 6.66, 7.93], [8.02, 0.45, 10.07], [6.68, 2.77, 10.1], [5.27, 5.08, 10.1], [3.88, 7.51, 10.07], [10.62, 0.43, 9.89], [9.42, 2.84, 10.07], [7.98, 5.15, 10.1], [6.54, 7.48, 10.08], [2.62, 0.36, 9.89], [1.27, 2.83, 9.89], [-0.04, 5.14, 10.07], [-1.5, 7.47, 10.07], [5.28, 0.35, 10.07], [3.96, 2.67, 10.07], [2.59, 5.08, 10.07], [1.24, 7.46, 10.06], [7.52, 7.19, 12.3], [9.52, 5.05, 12.29], [5.02, -1.43, 12.33], [0.74, 2.94, 12.3], [1.64, 5.8, 12.33], [7.89, -0.74, 12.33], [3.0, 0.78, 12.3], [3.74, 3.66, 12.3], [4.6, 6.46, 12.29], [10.82, -0.1, 12.3], [5.84, 1.49, 12.29], [6.65, 4.33, 12.3], [8.69, 2.14, 12.3], [-1.64, 6.73, 13.49], [0.39, 4.59, 13.5], [1.24, 7.45, 13.51], [2.47, 2.44, 13.46], [3.31, 5.32, 13.49], [9.56, -1.22, 13.5], [4.6, 0.25, 13.5], [5.39, 3.15, 13.47], [6.26, 6.01, 13.47], [12.52, -0.48, 13.46], [7.46, 0.94, 13.49], [8.3, 3.83, 13.47], [10.37, 1.66, 13.46], [7.91, 5.52, 14.68], [9.97, 3.38, 14.68], [0.0, 6.24, 14.68], [12.06, 1.21, 14.67], [2.07, 4.11, 14.68], [2.91, 6.98, 14.69], [3.34, -0.96, 14.68], [4.16, 1.93, 14.68], [4.99, 4.83, 14.68], [11.23, -1.68, 14.68], [6.22, -0.23, 14.69], [7.05, 2.64, 14.68], [9.14, 0.48, 14.68], [9.56, 5.04, 15.93], [11.64, 2.89, 15.9], [1.66, 5.78, 15.94], [2.91, 0.73, 15.9], [3.74, 3.62, 15.91], [4.58, 6.5, 15.93], [4.99, -1.44, 15.94], [5.81, 1.45, 15.93], [6.65, 4.33, 15.92], [12.9, -2.16, 15.91], [7.9, -0.71, 15.94], [8.72, 2.16, 15.91], [10.81, 0.0, 15.9], [8.32, 3.83, 17.16], [10.39, 1.68, 17.16], [0.41, 4.57, 17.17], [12.48, -0.47, 17.16], [2.48, 2.42, 17.16], [3.33, 5.3, 17.16], [9.15, 6.72, 17.17], [4.56, 0.25, 17.17], [5.38, 3.14, 17.16], [6.25, 6.02, 17.16], [6.65, -1.91, 17.2], [7.47, 0.97, 17.16], [9.56, -1.19, 17.17], [1.24, 1.21, 11.4]], "top_of_the_easiest_route_A": [[1.18, 5.91, 21.86], [5.34, -1.08, 21.86], [3.97, 1.2, 21.75], [2.53, 3.52, 21.76], [3.86, 5.81, 21.76], [8.02, -1.2, 21.86], [6.76, 1.18, 21.76], [5.32, 3.51, 21.74], [6.6, 5.89, 21.74], [10.68, -1.15, 21.75], [9.41, 1.17, 21.76], [8.02, 3.59, 21.74], [9.32, 6.0, 21.76], [13.42, -1.06, 21.76], [12.06, 1.21, 21.77], [10.7, 3.58, 21.75], [9.99, 3.34, 18.35], [12.06, 1.21, 18.32], [2.09, 4.08, 18.36], [14.12, -0.96, 18.36], [4.12, 1.94, 18.35], [5.0, 4.84, 18.37], [0.02, 6.22, 18.4], [6.19, -0.24, 18.4], [7.04, 2.65, 18.37], [7.91, 5.51, 18.37], [8.33, -2.35, 18.4], [9.15, 0.51, 18.36], [11.24, -1.65, 18.35], [8.7, 2.21, 19.55], [10.82, 0.04, 19.5], [11.66, 2.86, 19.5], [12.87, -2.19, 19.55], [2.87, 0.72, 19.5], [3.78, 3.61, 19.55], [9.57, 5.0, 19.54], [4.91, -1.5, 19.53], [5.77, 1.47, 19.54], [6.65, 4.33, 19.54], [1.76, 5.74, 19.53], [7.88, -0.61, 19.53], [4.61, 6.52, 19.54], [10.68, 0.44, 1.58], [9.36, 2.78, 1.54], [8.01, 5.1, 1.52], [6.64, 7.45, 1.54], [2.59, 0.4, 1.58], [1.27, 2.78, 1.58], [-0.08, 5.1, 1.52], [-1.46, 7.42, 1.52], [5.28, 0.4, 1.52], [3.95, 2.76, 1.54], [2.61, 5.13, 1.52], [1.24, 7.45, 1.5], [7.98, 0.43, 1.52], [6.64, 2.76, 1.51], [5.3, 5.12, 1.51], [3.94, 7.48, 1.52], [9.33, -0.36, 3.64], [8.0, 1.99, 3.63], [6.65, 4.32, 3.63], [5.29, 6.66, 3.63], [1.24, -0.37, 3.65], [-0.11, 2.0, 3.66], [-1.46, 4.33, 3.64], [-2.81, 6.66, 3.63], [3.96, -0.38, 3.64], [2.61, 1.98, 3.66], [1.25, 4.34, 3.64], [-0.1, 6.66, 3.63], [6.64, -0.37, 3.63], [5.3, 1.97, 3.64], [3.95, 4.32, 3.62], [2.59, 6.67, 3.63], [7.99, 0.43, 5.78], [6.65, 2.76, 5.8], [5.3, 5.08, 5.79], [3.94, 7.44, 5.78], [10.7, 0.42, 5.76], [9.35, 2.78, 5.8], [8.0, 5.1, 5.8], [6.64, 7.43, 5.78], [2.6, 0.4, 5.78], [1.25, 2.76, 5.78], [-0.11, 5.11, 5.8], [-1.47, 7.43, 5.8], [5.31, 0.41, 5.81], [3.97, 2.75, 5.8], [2.61, 5.09, 5.79], [1.23, 7.45, 5.78], [9.35, -0.31, 7.85], [8.02, 2.0, 7.91], [6.65, 4.32, 7.94], [5.32, 6.61, 7.86], [12.04, -0.38, 7.86], [10.71, 2.0, 7.86], [9.35, 4.34, 7.92], [7.97, 6.66, 7.91], [3.95, -0.38, 7.9], [2.62, 1.95, 7.87], [1.26, 4.31, 7.9], [-0.12, 6.66, 7.92], [6.66, -0.36, 7.92], [5.32, 1.96, 7.92], [3.96, 4.29, 7.92], [2.55, 6.62, 7.86], [8.04, 0.48, 10.03], [6.7, 2.77, 10.09], [5.29, 5.05, 10.1], [3.9, 7.46, 9.74], [10.69, 0.47, 9.96], [9.43, 2.82, 10.06], [7.97, 5.14, 10.08], [6.55, 7.47, 10.04], [2.56, 0.35, 9.95], [1.3, 2.73, 9.95], [-0.04, 5.12, 10.06], [-1.49, 7.43, 10.06], [5.31, 0.33, 10.09], [3.97, 2.64, 10.06], [2.58, 5.06, 10.04], [1.2, 7.4, 10.01], [7.51, 7.2, 12.3], [9.53, 5.06, 12.27], [5.01, -1.41, 12.33], [0.72, 2.92, 12.3], [1.66, 5.82, 12.33], [7.75, -0.62, 12.33], [2.94, 0.8, 12.3], [3.73, 3.65, 12.29], [4.71, 6.31, 12.29], [10.72, -0.16, 12.34], [5.8, 1.5, 12.28], [6.68, 4.29, 12.3], [8.69, 2.14, 12.3], [-1.64, 6.73, 13.49], [0.4, 4.59, 13.46], [1.24, 7.46, 13.52], [2.44, 2.45, 13.43], [3.32, 5.33, 13.5], [9.56, -1.17, 13.72], [4.56, 0.27, 13.48], [5.38, 3.15, 13.48], [6.29, 5.99, 13.5], [12.48, -0.47, 13.43], [7.44, 0.99, 13.53], [8.32, 3.83, 13.48], [10.37, 1.64, 13.44], [7.92, 5.52, 14.68], [9.98, 3.38, 14.67], [-0.01, 6.25, 14.68], [12.04, 1.21, 14.63], [2.07, 4.09, 14.67], [2.92, 7.01, 14.74], [3.31, -0.95, 14.66], [4.13, 1.94, 14.67], [4.99, 4.81, 14.7], [11.26, -1.67, 14.73], [6.19, -0.22, 14.71], [7.04, 2.66, 14.69], [9.14, 0.52, 14.73], [9.57, 5.04, 15.93], [11.64, 2.89, 15.9], [1.66, 5.78, 15.94], [2.9, 0.73, 15.9], [3.73, 3.62, 15.92], [4.58, 6.5, 15.95], [4.98, -1.44, 15.94], [5.8, 1.46, 15.93], [6.65, 4.34, 15.93], [12.91, -2.16, 15.92], [7.88, -0.7, 15.96], [8.72, 2.18, 15.93], [10.82, 0.02, 15.92], [8.32, 3.83, 17.16], [10.4, 1.69, 17.16], [0.42, 4.57, 17.17], [12.49, -0.46, 17.16], [2.48, 2.42, 17.15], [3.33, 5.3, 17.17], [9.15, 6.73, 17.16], [4.56, 0.25, 17.17], [5.38, 3.14, 17.16], [6.25, 6.02, 17.16], [6.65, -1.91, 17.21], [7.46, 0.97, 17.17], [9.56, -1.18, 17.18], [9.01, -1.77, 11.62]]}, "run_times": ["search for forms and paths on the learned potential PET-MAD, 13 runs (96 to 188 atoms): 1 to 1,090 s each on 8 vCPUs (AMD EPYC, AMD EPYC 9755, Intel Xeon).", "search for forms and paths on the learned potential PET-MAD, 2 runs (187 to 188 atoms): 23 to 2,064 s each on 16 vCPUs (AMD EPYC, Intel Xeon Platinum 8488C).", "r²SCAN relaxations of forms, paths and saddles in the DFT code, 21 runs (187 to 188 atoms): 306 to 4,502 s each on 16 vCPUs (AMD EPYC, Intel Xeon).", "force constants on the learned potential PET-MAD, from which DFT's optimiser starts (187 atoms): 79 s on 8 vCPUs (AMD EPYC 9755).", "r²SCAN relaxations of forms, paths and saddles in the DFT code (187 atoms): 19 s on one H100.", "r²SCAN single point, with a search for lower electronic states, in the DFT code, 13 runs (97 to 188 atoms): 39 to 153 s each on one H100.", "PBEsol stresses of the perfect crystal, for its lattice, in the DFT code (2 atoms): 13 s on 16 vCPUs (AMD EPYC).", "PBEsol single point, with a search for lower electronic states, in the DFT code, 5 runs (187 to 188 atoms): 43 to 79 s each on one H100.", "RPBE stresses of the perfect crystal, for its lattice, in the DFT code (2 atoms): 13 s on 16 vCPUs (AMD EPYC).", "RPBE single point, with a search for lower electronic states, in the DFT code, 5 runs (187 to 188 atoms): 49 to 77 s each on one H100.", "r²SCAN relaxations of forms, paths and saddles in the DFT code, 4 runs (96 to 97 atoms): 68 to 627 s each on 8 vCPUs (AMD EPYC).", "r²SCAN single point, with a search for lower electronic states, in the DFT code, 2 runs (96 atoms): 357 s each on 16 vCPUs (AMD EPYC).", "PBEsol single point, with a search for lower electronic states, in the DFT code, 4 runs (96 to 97 atoms): 311 to 386 s each on 8 vCPUs (AMD EPYC).", "RPBE single point, with a search for lower electronic states, in the DFT code, 4 runs (96 to 97 atoms): 366 to 413 s each on 8 vCPUs (AMD EPYC).", "r²SCAN single point, with a search for lower electronic states, in the DFT code, 2 runs (97 atoms): 35 to 36 s each on one H200."]}